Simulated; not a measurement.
{"material": "P4₂/mnm GeO₂(100) on P4/nmm PbClF(001)", "family": "junctions of semiconductors and insulators", "design": {"substrate": "PbClF", "film": "GeO2", "fit": 1}, "method": "One abrupt interface between two stoichiometric slabs in vacuum, at 0 K, with the film strained to the substrate. Indices are on the axes of each space group's standard setting. Each crystal was relaxed beforehand in r²SCAN+rVV10 in VASP. The learned potential PET-MAD ranked its faces and endings, and with D3 chose the arrangement, and but for magnetic metals and some other magnets set the film's thinning and inner displacements and each slab's far face, which DFT holds as they are. r²SCAN+rVV10 in our DFT code (PAW, 480 eV, dipole correction) relaxed up to 6 Å on each side of the interface, and the same atoms of each slab alone, for up to three pairs of endings. The values are those of the pair with the highest work of separation less the cost of its two cuts, which is the potential's less what the bare slabs gain in DFT. Band edges are those of the unstrained bulk crystals in HSE06, plus any spin–orbit shift, lined up by the atoms' potentials in each slab's middle, and followed to the interface along any field there. The spin–orbit shifts of PbClF are HSE06's own, on that build. They're how far the whole zone's edges move, against the mean potential, when the coupling is turned on. The spin–orbit shifts of GeO₂ are from r²SCAN in VASP.", "check_against_measurements": {"summary": "The valence offsets were compared with published measurements on 103 pairs, whatever face was measured, and the conduction offsets on 40, many of them derived from measured gaps. They were 0.91 and 0.93 eV off (root mean square). Half of the valence offsets were within 0.38 eV, but 19 missed by over 1 eV, and the worst by 3.9 eV. Sorted afterwards, those with a face that is said to be made neutral by a partly filled plane, or with a warning of a field, did no better than predicting no change, and those with a gap of over 6 eV were about 1.2 eV off. The work and the dipole are unchecked. About a fifth of the library was added after this comparison: most of its magnets, ordered alloys and semimetals, every crystal of over 24 atoms, and those with Pr, Nd or a noble gas.", "properties": {"valence offset": {"bar": "missed, with a mean error in a change of 0.92 eV, against a bar of 0.35 and 1.76 for predicting no change", "least_change_taken_as_resolved": "0.95 eV"}, "conduction offset": {"bar": "missed, with a mean error in a change of 0.70 eV, against a bar of 0.35 and 1.42 for predicting no change", "least_change_taken_as_resolved": "0.95 eV"}}}, "warnings": ["Nothing tests how far the two crystals would react in time, or whether this interface could be grown. Other faces, endings or oxygen contents can give very different values."], "caution": "Some of these results are doubtful; see the notes after them.", "substrate": {"formula": "PbClF", "space_group": "P4/nmm", "lattice_lengths_A": [4.088, 4.088, 7.194], "face": "(001)", "cells_in_the_ending": 1, "outer_planes_before_relaxing": "Cl, Pb at 1.0 Å, F₂ at 2.5 Å", "on_the_relaxed_bare_face": "each element's outermost atom lies at a depth of 0.0 Å for Cl, 1.1 Å for Pb and 2.6 Å for F", "hse06_gap_eV": 4.19, "r2scan_rvv10_gap_without_spin_orbit_coupling_eV": 3.88, "spin_orbit_coupling_included": true, "bare_ionisation_energy_eV": 8.15, "bare_electron_affinity_eV": 3.96}, "film": {"formula": "GeO2", "space_group": "P4_2/mnm", "lattice_lengths_A": [4.4, 4.4, 2.875], "face": "(100)", "cells_in_the_ending": 1, "outer_planes_before_relaxing": "O, Ge at 0.9 Å, O at 1.7 Å, O at 2.2 Å", "on_the_relaxed_bare_face": "each element's outermost atom lies at a depth of 0.0 Å for O and 1.0 Å for Ge", "note": "The lattice lengths are the unstrained crystal's, and the bare levels the strained film's.", "hse06_gap_eV": 3.75, "r2scan_rvv10_gap_without_spin_orbit_coupling_eV": 2.51, "spin_orbit_coupling_included": true, "bare_ionisation_energy_eV": 9.59, "bare_electron_affinity_eV": 5.84}, "fit": "4 cells of GeO₂(100) on 3 of PbClF(001), with [001] along [110], in 50.1 Å² and 150 atoms; the film is strained by +0.5% and −1.5% in the plane and +0.4% along its normal", "values": {"valence_offset_eV": -1.38, "conduction_offset_eV": -1.82, "work_of_separation_J_per_m2": 0.23, "shortest_distance_across_A": 3.11, "interface_dipole_eV": 0.06, "alignment": "staggered (type II), with the lower conduction edge in GeO₂ and the higher valence edge in PbClF"}, "standard_errors": {}, "definitions": {"valence_offset_eV": "The film's valence edge less the substrate's.", "conduction_offset_eV": "The film's conduction edge less the substrate's.", "work_of_separation_J_per_m2": "The energy to part the interface into two relaxed slabs, with the film still strained.", "shortest_distance_across_A": "The shortest distance between an atom of the substrate and one of the film.", "interface_dipole_eV": "How far joining raises the film's levels against the substrate's, from where a common vacuum level puts them."}, "search": ["the learned potential PET-MAD, with D3's dispersion, relaxed 32 placings, and has a work of separation of 0.25 J/m² for this one", "PbClF ends, before relaxing and in one cell of its face, in Cl, Pb at 1.0 Å, F₂ at 2.5 Å", "GeO₂ ends, before relaxing and in one cell of its face, in O, Ge at 0.9 Å, O at 1.7 Å, O at 2.2 Å"], "other_endings": [], "bonding": "shortest distance across 3.11 Å (O–Cl, the film's atom first); contacts within 1.17 times their covalent radii and 0.7 Å of both atoms' shortest: none", "structure": {"cell_A": [[4.088, 4.088, 0.0], [-8.175, 4.088, 0.0], [0.0, 0.0, 53.76]], "symbols": "Cl Pb F F Pb Cl Cl Pb F F Pb Cl Cl Pb F F Pb Cl Cl Pb F F Pb Cl Cl Pb F F Pb Cl Cl Pb F F Pb Cl Cl Pb F F Pb Cl Cl Pb F F Pb Cl Cl Pb F F Pb Cl O Ge O O Ge O O Ge O O Ge O O Ge O O Ge O O Ge O O Ge O O Ge O O Ge O O Ge O O Ge O O Ge O O Ge O O Ge O O Ge O O Ge O O Ge O O Ge O O Ge O O Ge O O Ge O O Ge O O Ge O O Ge O O Ge O O Ge O O Ge O O Ge O O Ge O O Ge O O Ge O", "substrate_atoms": 54, "positions_from_the_learned_potential_A": [[-2.04, 4.09, 7.13], [-4.09, 6.12, 8.22], [-4.09, 4.09, 9.71], [-2.04, 6.14, 9.71], [-2.04, 4.09, 11.19], [-4.09, 6.13, 12.26], [-2.04, 4.09, 14.4], [-4.09, 6.13, 15.45], [-4.09, 4.09, 16.93], [-2.04, 6.13, 16.93], [-2.04, 4.09, 18.41], [-4.09, 6.13, 19.46], [-2.04, 4.09, 21.6], [-4.09, 6.12, 22.72], [-4.08, 4.08, 24.12], [-2.04, 6.12, 24.12], [-2.03, 4.07, 25.71], [-4.06, 6.1, 26.52], [-6.13, 4.09, 7.13], [-0.01, 2.04, 8.22], [0.0, 0.01, 9.71], [2.05, 2.05, 9.71], [-6.13, 4.09, 11.19], [-0.0, 2.04, 12.26], [-6.13, 4.09, 14.4], [-0.0, 2.04, 15.45], [0.0, 0.0, 16.93], [2.04, 2.04, 16.93], [-6.13, 4.09, 18.41], [-0.0, 2.04, 19.46], [-6.13, 4.09, 21.6], [-0.01, 2.04, 22.69], [-0.02, 0.02, 24.16], [2.02, 2.07, 24.15], [-6.14, 4.09, 25.7], [0.02, 2.02, 26.75], [2.05, 4.09, 7.13], [-0.01, 6.12, 8.22], [0.0, 4.09, 9.71], [-2.04, 2.05, 9.71], [2.04, 4.09, 11.19], [0.0, 6.13, 12.26], [2.04, 4.09, 14.4], [0.0, 6.13, 15.45], [-0.0, 4.09, 16.93], [-2.04, 2.04, 16.93], [2.04, 4.09, 18.41], [0.0, 6.13, 19.46], [2.04, 4.09, 21.6], [-0.01, 6.13, 22.71], [0.01, 4.07, 24.18], [-2.03, 2.03, 24.18], [2.04, 4.08, 25.69], [-4.14, 2.1, 26.59], [-4.96, 2.92, 46.63], [-1.52, 5.62, 45.66], [0.26, 5.88, 44.89], [-2.35, 6.44, 44.25], [-6.06, 4.03, 43.45], [-0.54, 4.63, 42.61], [-5.13, 3.1, 42.08], [-1.46, 5.56, 41.24], [0.15, 6.0, 40.37], [-2.41, 6.51, 39.9], [-6.06, 4.03, 39.03], [-0.52, 4.62, 38.16], [-5.12, 3.09, 37.69], [-1.46, 5.56, 36.82], [0.15, 6.0, 35.95], [-2.41, 6.51, 35.48], [-6.06, 4.03, 34.61], [-0.53, 4.63, 33.75], [-5.14, 3.1, 33.23], [-1.46, 5.56, 32.4], [0.21, 5.94, 31.57], [-2.29, 6.39, 30.95], [-6.12, 4.08, 30.2], [-0.35, 4.43, 29.2], [2.19, 3.94, 46.63], [1.54, 2.55, 45.66], [-4.85, 6.9, 44.89], [0.72, 3.38, 44.25], [1.09, 5.05, 43.45], [-5.64, 5.66, 42.61], [2.02, 4.12, 42.08], [1.6, 2.49, 41.24], [-4.96, 7.02, 40.37], [0.66, 3.44, 39.9], [1.09, 5.05, 39.03], [-5.63, 5.64, 38.16], [2.03, 4.11, 37.69], [1.6, 2.49, 36.82], [-4.96, 7.02, 35.95], [0.66, 3.44, 35.48], [1.09, 5.05, 34.61], [-5.64, 5.65, 33.75], [2.02, 4.12, 33.23], [1.61, 2.49, 32.41], [-4.9, 6.96, 31.58], [0.78, 3.32, 30.95], [1.04, 5.1, 30.18], [-5.48, 5.46, 29.21], [-2.91, 4.97, 46.63], [-3.57, 3.57, 45.66], [-1.78, 3.84, 44.89], [-4.39, 4.4, 44.25], [-4.02, 6.07, 43.45], [-2.58, 2.59, 42.61], [-3.09, 5.14, 42.08], [-3.51, 3.52, 41.24], [-1.89, 3.95, 40.37], [-4.45, 4.46, 39.9], [-4.02, 6.07, 39.03], [-2.57, 2.58, 38.16], [-3.08, 5.13, 37.69], [-3.51, 3.52, 36.82], [-1.89, 3.95, 35.95], [-4.45, 4.46, 35.48], [-4.02, 6.07, 34.61], [-2.58, 2.59, 33.75], [-3.09, 5.14, 33.23], [-3.5, 3.51, 32.4], [-1.83, 3.89, 31.58], [-4.33, 4.34, 30.94], [-4.08, 6.13, 30.18], [-2.38, 2.4, 29.2], [0.15, 1.9, 46.63], [-0.5, 0.51, 45.66], [-6.89, 4.86, 44.89], [-1.32, 1.33, 44.25], [-0.95, 3.01, 43.45], [-3.6, 7.7, 42.61], [-0.02, 2.08, 42.08], [-0.44, 0.45, 41.24], [-7.0, 4.97, 40.37], [-1.38, 1.4, 39.9], [-0.95, 3.01, 39.03], [-3.59, 7.68, 38.16], [-0.01, 2.06, 37.69], [-0.44, 0.45, 36.82], [-7.0, 4.97, 35.95], [-1.38, 1.4, 35.48], [-0.95, 3.01, 34.61], [-3.6, 7.7, 33.75], [-0.03, 2.08, 33.23], [-0.44, 0.45, 32.41], [-6.95, 4.91, 31.59], [-1.27, 1.27, 30.95], [-0.99, 3.04, 30.19], [-3.41, 7.53, 29.21]], "relaxed_positions_A": [[-2.04, 4.09, 7.13], [-4.09, 6.12, 8.22], [-4.09, 4.09, 9.71], [-2.04, 6.14, 9.71], [-2.04, 4.09, 11.19], [-4.09, 6.13, 12.26], [-2.04, 4.09, 14.4], [-4.09, 6.13, 15.45], [-4.09, 4.09, 16.93], [-2.04, 6.13, 16.93], [-2.04, 4.09, 18.41], [-4.09, 6.13, 19.46], [-2.04, 4.09, 21.6], [-4.08, 6.12, 22.65], [-4.08, 4.08, 24.1], [-2.04, 6.12, 24.09], [-2.03, 4.08, 25.61], [-4.04, 6.08, 26.53], [-6.13, 4.09, 7.13], [-0.01, 2.04, 8.22], [0.0, 0.01, 9.71], [2.05, 2.05, 9.71], [-6.13, 4.09, 11.19], [0.0, 2.04, 12.26], [-6.13, 4.09, 14.4], [0.0, 2.04, 15.45], [0.0, 0.0, 16.93], [2.04, 2.04, 16.93], [-6.13, 4.09, 18.41], [0.0, 2.04, 19.46], [-6.13, 4.09, 21.6], [-0.0, 2.05, 22.63], [-0.03, 0.01, 24.12], [2.03, 2.07, 24.13], [-6.13, 4.08, 25.61], [0.01, 2.03, 26.77], [2.05, 4.09, 7.13], [-0.01, 6.12, 8.22], [0.0, 4.09, 9.71], [-2.04, 2.05, 9.71], [2.04, 4.09, 11.19], [0.0, 6.13, 12.26], [2.04, 4.09, 14.4], [0.0, 6.13, 15.45], [0.0, 4.09, 16.93], [-2.04, 2.04, 16.93], [2.04, 4.09, 18.41], [0.0, 6.13, 19.46], [2.04, 4.09, 21.6], [-0.01, 6.14, 22.65], [0.02, 4.07, 24.14], [-2.03, 2.03, 24.14], [2.05, 4.09, 25.59], [-4.15, 2.11, 26.59], [-4.95, 2.91, 46.6], [-1.52, 5.61, 45.64], [0.27, 5.87, 44.86], [-2.34, 6.44, 44.23], [-6.05, 4.02, 43.42], [-0.53, 4.62, 42.58], [-5.13, 3.09, 42.06], [-1.46, 5.55, 41.21], [0.16, 5.99, 40.35], [-2.4, 6.5, 39.87], [-6.06, 4.02, 39.0], [-0.52, 4.61, 38.14], [-5.12, 3.08, 37.66], [-1.46, 5.55, 36.79], [0.16, 5.99, 35.93], [-2.4, 6.5, 35.45], [-6.06, 4.02, 34.58], [-0.53, 4.63, 33.74], [-5.14, 3.1, 33.21], [-1.46, 5.55, 32.37], [0.21, 5.92, 31.57], [-2.29, 6.38, 30.93], [-6.11, 4.08, 30.19], [-0.37, 4.46, 29.21], [2.2, 3.94, 46.6], [1.55, 2.54, 45.64], [-4.84, 6.89, 44.86], [0.73, 3.37, 44.23], [1.1, 5.04, 43.42], [-5.64, 5.65, 42.58], [2.03, 4.11, 42.06], [1.61, 2.49, 41.21], [-4.95, 7.01, 40.35], [0.67, 3.43, 39.87], [1.1, 5.04, 39.0], [-5.63, 5.63, 38.14], [2.04, 4.1, 37.66], [1.61, 2.49, 36.79], [-4.95, 7.01, 35.93], [0.67, 3.43, 35.45], [1.1, 5.04, 34.58], [-5.64, 5.65, 33.74], [2.02, 4.12, 33.21], [1.61, 2.49, 32.38], [-4.89, 6.94, 31.57], [0.78, 3.32, 30.94], [1.03, 5.1, 30.17], [-5.49, 5.48, 29.22], [-2.91, 4.96, 46.6], [-3.56, 3.56, 45.64], [-1.78, 3.83, 44.86], [-4.38, 4.39, 44.23], [-4.01, 6.06, 43.42], [-2.57, 2.58, 42.58], [-3.08, 5.13, 42.06], [-3.5, 3.51, 41.21], [-1.89, 3.94, 40.35], [-4.44, 4.45, 39.87], [-4.01, 6.06, 39.0], [-2.56, 2.57, 38.14], [-3.07, 5.12, 37.66], [-3.5, 3.51, 36.79], [-1.89, 3.94, 35.93], [-4.44, 4.45, 35.45], [-4.01, 6.06, 34.58], [-2.58, 2.58, 33.74], [-3.09, 5.14, 33.21], [-3.5, 3.51, 32.37], [-1.83, 3.88, 31.57], [-4.33, 4.34, 30.93], [-4.07, 6.12, 30.16], [-2.41, 2.42, 29.22], [0.16, 1.89, 46.6], [-0.49, 0.5, 45.64], [-6.88, 4.85, 44.86], [-1.32, 1.33, 44.23], [-0.95, 3.0, 43.42], [-3.59, 7.69, 42.58], [-0.02, 2.07, 42.06], [-0.44, 0.44, 41.21], [-7.0, 4.97, 40.35], [-1.38, 1.39, 39.87], [-0.95, 3.0, 39.0], [-3.58, 7.68, 38.14], [-0.01, 2.05, 37.66], [-0.44, 0.44, 36.79], [-7.0, 4.97, 35.93], [-1.38, 1.39, 35.45], [-0.95, 3.0, 34.58], [-3.6, 7.69, 33.74], [-0.02, 2.07, 33.22], [-0.44, 0.44, 32.38], [-6.94, 4.9, 31.58], [-1.27, 1.27, 30.94], [-0.99, 3.04, 30.17], [-3.43, 7.54, 29.22]], "largest_force_eV_per_A": 0.112}, "notes_on_the_results": {"warnings": ["The comparison with measurements had no search of the whole zone, and took every spin–orbit shift from r²SCAN, so it doesn't test how the edges of PbClF are found here."]}, "run_times": ["structure search with the learned potential PET-MAD and D3 (150 atoms): 309 s on 16 vCPUs (Intel Xeon).", "r²SCAN+rVV10 potentials and edges of a bulk crystal in our DFT code, 2 runs (6 atoms): 4 to 6 s each on 16 vCPUs (AMD EPYC).", "HSE06 band edges of a bulk crystal in our DFT code, 2 runs (6 atoms): 5 to 7 s each on 16 vCPUs (AMD EPYC).", "r²SCAN+rVV10 relaxation of a slab in our DFT code, 3 runs (54 to 150 atoms): 60 to 735 s each on 16 vCPUs (AMD EPYC, Intel Xeon).", "r²SCAN+rVV10 single point of a slab in our DFT code, 3 runs (54 to 150 atoms): 34 to 253 s each on 16 vCPUs (AMD EPYC, Intel Xeon).", "HSE06 band edges of PbClF, at listed points and over the zone, in our DFT code (6 atoms): 9 s on 16 vCPUs (AMD EPYC).", "HSE06 band edges of PbClF over the zone, without and with spin–orbit coupling, each started from r²SCAN, in our DFT code (6 atoms): 44 s on 16 vCPUs (Intel Xeon).", "HSE06 band edges of GeO₂, at listed points and over the zone, in our DFT code (6 atoms): 7 s on 16 vCPUs (AMD EPYC)."]}